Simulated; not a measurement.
{"material": "R-3m Ti₅Al₂C₃(0001) on F-43m SiGe(110)", "family": "metals on semiconductors and insulators", "design": {"substrate": "SiGe", "film": "Ti5Al2C3", "fit": 1}, "method": "One abrupt interface between two stoichiometric slabs in vacuum, at 0 K, with the film strained to the substrate. Indices are on the axes of each space group's standard setting. Each crystal was relaxed beforehand in r²SCAN+rVV10 in VASP. The learned potential PET-MAD ranked its faces and endings, and with D3 chose the arrangement, and but for magnetic metals and some other magnets set the film's thinning and inner displacements and each slab's far face, which DFT holds as they are. r²SCAN+rVV10 in our DFT code (PAW, 480 eV, dipole correction) relaxed up to 6 Å on each side of the interface, and the same atoms of each slab alone, for up to three pairs of endings. The values are those of the pair with the highest work of separation less the cost of its two cuts, which is the potential's less what the bare slabs gain in DFT. Band edges are those of the unstrained bulk crystals in HSE06, plus any spin–orbit shift from r²SCAN in VASP, lined up by the atoms' potentials in each slab's middle, and followed to the interface along any field there.", "check_against_measurements": {"summary": "The barriers were compared with published measurements on 249 pairs, whatever face was measured and with a pair's two barriers related by its measured gap, and were 0.45 eV off for electrons and 0.53 for holes (root mean square), with the largest misses on wide gaps. Their differences between two substrates under one metal beat predicting none, though for electrons only narrowly without the gaps of over 5 eV, but those between two metals on one substrate didn't: they were 0.44 eV off against 0.38, though 70% of those measured at 0.2 eV or more had the right sign. The works were compared with those of 62 pairs, mostly from liquid drops on ceramics or glass and then raised by 28% (the median by which the solid metals' calculated surface energies exceed their liquids' measured surface tensions), and were 0.76 J/m² too high on average, most of all on nitrides, SiC and diamond, and their differences were worse than predicting none (1.04 against 0.54 J/m²). The dipole is unchecked. Where two metals' barriers were calculated to differ by 0.65 eV or more, the measured difference was typically a third of that, so a ranking of metals is the calculation's, and may not hold in real contacts. The 25 electron barriers that were calculated at 0.6 eV or less, with 1.5 eV or more for holes, were 0.5 eV too low on average. About a fifth of the library was added after this comparison: most of its magnets, ordered alloys and semimetals, every crystal of over 24 atoms, and those with Pr, Nd or a noble gas. Eleven electron barriers with those metals, seven of them Cr's, were then 0.77 eV off, or 0.43 without Cr on BN, which was 2.2 eV too low. Three more were stopped unfinished.", "properties": {"electron barrier": {"bar": "missed, with an error in a change of substrate of 0.63 eV, against a bar of 0.40 and 1.31 for predicting no change", "least_change_taken_as_resolved": "0.65 eV"}, "hole barrier": {"bar": "missed, with an error in a change of substrate of 0.80 eV, against a bar of 0.40 and 1.71 for predicting no change", "least_change_taken_as_resolved": "0.8 eV"}}, "failed": {"a barrier's change between two metals on one substrate": "an error of 0.44 eV, against a bar of 0.40 and 0.38 for predicting no change", "work of separation": "an error in a change of 1.04 J/m², against a bar of 0.45 and 0.54 for predicting no change"}}, "known_limit": "Against measurements of liquid metals on crystals with a gap, this method's works of separation did worse than predicting no change. They are those of ideal, clean faces, and can be many times the measured ones, above all on diamond, SiC and nitrides. Our DFT code often warns that a k-mesh, which is shifted off Γ, lacks the crystal's symmetry. For 107 bulk crystals with that warning, the HSE06 gaps were within 0.1 eV of VASP's. Its effect on the slabs is untested.", "warnings": ["Nothing tests how far the two crystals would react in time, or whether this interface could be grown. Other faces, endings or oxygen contents can give very different values."], "caution": "Some of these results are doubtful; see the notes after them.", "substrate": {"formula": "SiGe", "space_group": "F-43m", "lattice_lengths_A": [5.53, 5.53, 5.53], "face": "(110)", "cells_in_the_ending": 1, "outer_planes_before_relaxing": "SiGe, SiGe at 2.0 Å", "on_the_relaxed_bare_face": "each element's outermost atom lies at a depth of 0.0 Å for Ge and 0.8 Å for Si", "hse06_gap_eV": 1.01, "r2scan_rvv10_gap_without_spin_orbit_coupling_eV": 0.72, "spin_orbit_coupling_included": true, "bare_ionisation_energy_eV": 5.2, "bare_electron_affinity_eV": 4.2}, "film": {"formula": "Ti5Al2C3", "space_group": "R-3m", "lattice_lengths_A": [3.061, 3.061, 48.44], "face": "(0001)", "cells_in_the_ending": 1, "outer_planes_before_relaxing": "Ti, C at 1.1 Å, Ti at 2.4 Å", "on_the_relaxed_bare_face": "each element's outermost atom lies at a depth of 0.0 Å for Ti, 1.0 Å for C and 7.0 Å for Al", "note": "The lattice lengths are the unstrained crystal's, and the bare levels the strained film's.", "bare_work_function_eV": 4.81}, "fit": "8 cells of Ti₅Al₂C₃(0001) on 3 of SiGe(110), with [10-10] along [001], in 64.9 Å² and 158 atoms; the film is strained by +4.3% and −4.2% in the plane and +0.2% along its normal", "values": {"electron_barrier_eV": 0.63, "hole_barrier_eV": 0.38, "work_of_separation_J_per_m2": 3.87, "shortest_distance_across_A": 2.46, "interface_dipole_eV": -0.01}, "standard_errors": {}, "definitions": {"electron_barrier_eV": "The substrate's conduction edge less the Fermi level.", "hole_barrier_eV": "The Fermi level less the substrate's valence edge.", "work_of_separation_J_per_m2": "The energy to part the interface into two relaxed slabs, with the film still strained.", "shortest_distance_across_A": "The shortest distance between an atom of the substrate and one of the film.", "interface_dipole_eV": "How far joining raises the film's levels against the substrate's, from where a common vacuum level puts them."}, "search": ["the learned potential PET-MAD, with D3's dispersion, relaxed 48 placings of 3 pairs of endings, and has a work of separation of 4.01 J/m² for this one", "SiGe ends, before relaxing and in one cell of its face, in SiGe, SiGe at 2.0 Å", "Ti₅Al₂C₃ ends, before relaxing and in one cell of its face, in Ti, C at 1.1 Å, Ti at 2.4 Å", "the far face of SiGe, away from the interface, is capped with hydrogen, which the count of atoms includes"], "other_endings": [], "bonding": "shortest distance across 2.46 Å (Ti–Si, the film's atom first); contacts within 1.17 times their covalent radii and 0.7 Å of both atoms' shortest: Ti–Si 12.3 per nm² at 2.46–2.93 Å, Ti–Ge 12.3 per nm² at 2.50–3.17 Å", "structure": {"cell_A": [[0.0, 5.53, 0.0], [-11.732, 0.0, 0.0], [0.0, 0.0, 51.84]], "symbols": "Ge Si Ge Si Ge Si Ge Si Ge Si Ge Si Ge Si Ge Si Ge Si Ge Si Ge Si Ge Si H H Ge Si Ge Si Ge Si Ge Si Ge Si Ge Si Ge Si Ge Si Ge Si Ge Si Ge Si Ge Si H H Ge Si Ge Si Ge Si Ge Si Ge Si Ge Si Ge Si Ge Si Ge Si Ge Si Ge Si Ge Si H H Al Ti C Ti Al Ti C Ti C Ti Al Ti C Ti Al Ti C Ti C Ti Al Ti C Ti Al Ti C Ti C Ti Al Ti C Ti Al Ti C Ti C Ti Al Ti C Ti Al Ti C Ti C Ti Al Ti C Ti Al Ti C Ti C Ti Al Ti C Ti Al Ti C Ti C Ti Al Ti C Ti Al Ti C Ti C Ti", "substrate_atoms": 78, "positions_from_the_learned_potential_A": [[-5.86, 2.75, 7.8], [-3.9, 1.4, 7.78], [-7.81, 0.0, 9.72], [-5.86, 4.15, 9.72], [-5.86, 2.77, 11.67], [-7.82, 1.38, 11.67], [-7.82, 0.0, 13.63], [-5.87, 4.15, 13.63], [-5.87, 2.77, 15.58], [-7.82, 1.38, 15.58], [-7.82, 5.53, 17.54], [-5.87, 4.15, 17.54], [-5.87, 2.77, 19.49], [-7.82, 1.38, 19.49], [-7.82, 0.0, 21.45], [-5.87, 4.15, 21.45], [-5.87, 2.77, 23.4], [-7.82, 1.38, 23.4], [-7.83, 5.51, 25.33], [-5.87, 4.15, 25.35], [-5.86, 2.82, 27.33], [-7.81, 1.45, 27.21], [-7.77, 0.36, 29.25], [-5.94, 4.12, 29.37], [-5.86, 3.64, 6.55], [-3.9, 0.52, 6.58], [-1.95, 2.75, 7.8], [-11.72, 1.4, 7.78], [-3.9, 0.0, 9.72], [-1.95, 4.15, 9.72], [-1.95, 2.77, 11.67], [-3.91, 1.38, 11.67], [-3.91, 0.0, 13.63], [-1.96, 4.15, 13.63], [-1.96, 2.77, 15.58], [-3.91, 1.38, 15.58], [-3.91, 5.53, 17.54], [-1.96, 4.15, 17.54], [-1.96, 2.77, 19.49], [-3.91, 1.38, 19.49], [-3.91, 0.0, 21.45], [-1.96, 4.15, 21.45], [-1.96, 2.77, 23.4], [-3.91, 1.38, 23.4], [-3.92, 5.51, 25.34], [-1.94, 4.15, 25.37], [-1.98, 2.69, 27.27], [-3.95, 1.37, 27.27], [-3.89, 0.22, 29.32], [-2.21, 3.77, 29.35], [-1.95, 3.64, 6.55], [-11.72, 0.52, 6.58], [-9.77, 2.75, 7.8], [-7.81, 1.4, 7.78], [-11.72, 0.0, 9.72], [-9.77, 4.15, 9.72], [-9.77, 2.77, 11.67], [-11.73, 1.38, 11.67], [0.0, 0.0, 13.63], [-9.78, 4.15, 13.63], [-9.78, 2.77, 15.58], [0.0, 1.38, 15.58], [0.0, 5.53, 17.54], [-9.78, 4.15, 17.54], [-9.78, 2.77, 19.49], [0.0, 1.38, 19.49], [0.0, 0.0, 21.45], [-9.78, 4.15, 21.45], [-9.78, 2.77, 23.4], [0.0, 1.38, 23.4], [-11.73, 0.02, 25.39], [-9.8, 4.15, 25.37], [-9.78, 2.77, 27.34], [-11.73, 1.33, 27.42], [-11.71, 0.0, 29.43], [-9.52, 4.01, 29.39], [-9.77, 3.64, 6.55], [-7.81, 0.52, 6.58], [-1.7, 2.82, 45.29], [-0.23, 3.79, 43.06], [-0.23, 1.95, 41.9], [-1.7, 2.88, 40.76], [-0.23, 3.82, 38.5], [-1.7, 2.88, 36.21], [-0.23, 1.94, 35.16], [-0.24, 3.78, 33.87], [-1.69, 2.88, 32.57], [-0.25, 1.9, 31.5], [-4.63, 2.82, 45.29], [-3.17, 3.79, 43.06], [-3.17, 1.95, 41.9], [-4.63, 2.88, 40.76], [-3.17, 3.82, 38.5], [-4.63, 2.88, 36.21], [-3.18, 1.95, 35.15], [-3.17, 3.79, 33.85], [-4.63, 2.83, 32.51], [-3.13, 1.95, 31.46], [-3.16, 0.06, 45.29], [-1.7, 1.02, 43.06], [-1.7, 4.72, 41.9], [-3.17, 0.11, 40.76], [-1.7, 1.06, 38.5], [-3.17, 0.12, 36.21], [-1.71, 4.71, 35.15], [-1.71, 1.04, 33.87], [-3.17, 0.12, 32.58], [-1.68, 4.75, 31.52], [-7.56, 2.82, 45.29], [-6.1, 3.79, 43.06], [-6.1, 1.95, 41.9], [-7.57, 2.88, 40.76], [-6.1, 3.82, 38.5], [-7.57, 2.88, 36.21], [-6.1, 1.94, 35.13], [-6.11, 3.78, 33.83], [-7.57, 2.83, 32.49], [-6.1, 1.95, 31.4], [-6.1, 0.06, 45.29], [-4.63, 1.02, 43.06], [-4.63, 4.72, 41.9], [-6.1, 0.11, 40.76], [-4.63, 1.06, 38.5], [-6.1, 0.12, 36.21], [-4.64, 4.71, 35.14], [-4.65, 1.03, 33.83], [-6.1, 0.1, 32.49], [-4.61, 4.67, 31.51], [-10.5, 2.82, 45.29], [-9.03, 3.79, 43.06], [-9.03, 1.95, 41.9], [-10.5, 2.88, 40.76], [-9.03, 3.82, 38.5], [-10.5, 2.88, 36.21], [-9.02, 1.94, 35.14], [-9.02, 3.78, 33.85], [-10.51, 2.84, 32.56], [-9.07, 1.95, 31.42], [-9.03, 0.06, 45.29], [-7.57, 1.02, 43.06], [-7.57, 4.72, 41.9], [-9.03, 0.11, 40.76], [-7.57, 1.06, 38.5], [-9.03, 0.12, 36.21], [-7.56, 4.71, 35.13], [-7.56, 1.02, 33.81], [-9.03, 0.12, 32.53], [-7.59, 4.66, 31.43], [-0.23, 0.06, 45.29], [-10.5, 1.02, 43.06], [-10.5, 4.72, 41.9], [-0.23, 0.11, 40.76], [-10.5, 1.06, 38.5], [-0.23, 0.12, 36.21], [-10.49, 4.71, 35.15], [-10.49, 1.04, 33.86], [-0.24, 0.13, 32.65], [-10.54, 4.7, 31.59]], "relaxed_positions_A": [[-5.86, 2.75, 7.8], [-3.9, 1.4, 7.78], [-7.81, 0.0, 9.72], [-5.86, 4.15, 9.72], [-5.86, 2.77, 11.67], [-7.82, 1.38, 11.67], [-7.82, 0.0, 13.63], [-5.87, 4.15, 13.63], [-5.87, 2.77, 15.58], [-7.82, 1.38, 15.58], [-7.82, 5.53, 17.54], [-5.87, 4.15, 17.54], [-5.87, 2.77, 19.49], [-7.82, 1.38, 19.49], [-7.82, 0.0, 21.45], [-5.87, 4.15, 21.45], [-5.87, 2.77, 23.4], [-7.82, 1.38, 23.4], [-7.83, 5.51, 25.33], [-5.88, 4.15, 25.34], [-5.87, 2.82, 27.32], [-7.82, 1.43, 27.21], [-7.79, 0.35, 29.29], [-5.94, 4.07, 29.38], [-5.86, 3.64, 6.55], [-3.9, 0.52, 6.58], [-1.95, 2.75, 7.8], [-11.72, 1.4, 7.78], [-3.9, 0.0, 9.72], [-1.95, 4.15, 9.72], [-1.95, 2.77, 11.67], [-3.91, 1.38, 11.67], [-3.91, 0.0, 13.63], [-1.96, 4.15, 13.63], [-1.96, 2.77, 15.58], [-3.91, 1.38, 15.58], [-3.91, 5.53, 17.54], [-1.96, 4.15, 17.54], [-1.96, 2.77, 19.49], [-3.91, 1.38, 19.49], [-3.91, 0.0, 21.45], [-1.96, 4.15, 21.45], [-1.96, 2.77, 23.4], [-3.91, 1.38, 23.4], [-3.93, 5.5, 25.33], [-1.95, 4.15, 25.37], [-2.0, 2.71, 27.29], [-3.95, 1.37, 27.25], [-3.92, 0.3, 29.35], [-2.36, 3.67, 29.43], [-1.95, 3.64, 6.55], [-11.72, 0.52, 6.58], [-9.77, 2.75, 7.8], [-7.81, 1.4, 7.78], [-11.72, 0.0, 9.72], [-9.77, 4.15, 9.72], [-9.77, 2.77, 11.67], [-11.73, 1.38, 11.67], [0.0, 0.0, 13.63], [-9.78, 4.15, 13.63], [-9.78, 2.77, 15.58], [0.0, 1.38, 15.58], [0.0, 5.53, 17.54], [-9.78, 4.15, 17.54], [-9.78, 2.77, 19.49], [0.0, 1.38, 19.49], [0.0, 0.0, 21.45], [-9.78, 4.15, 21.45], [-9.78, 2.77, 23.4], [0.0, 1.38, 23.4], [-11.74, 0.03, 25.39], [-9.81, 4.15, 25.37], [-9.78, 2.77, 27.33], [-11.74, 1.33, 27.43], [-11.73, -0.0, 29.45], [-9.52, 3.92, 29.41], [-9.77, 3.64, 6.55], [-7.81, 0.52, 6.58], [-1.67, 2.83, 45.3], [-0.21, 3.8, 43.07], [-0.21, 1.96, 41.91], [-1.68, 2.89, 40.77], [-0.21, 3.83, 38.51], [-1.68, 2.89, 36.22], [-0.21, 1.95, 35.16], [-0.21, 3.8, 33.87], [-1.67, 2.9, 32.58], [-0.22, 1.94, 31.5], [-4.61, 2.83, 45.3], [-3.14, 3.8, 43.07], [-3.14, 1.96, 41.91], [-4.61, 2.89, 40.77], [-3.14, 3.83, 38.51], [-4.61, 2.89, 36.22], [-3.15, 1.95, 35.15], [-3.14, 3.8, 33.85], [-4.61, 2.85, 32.54], [-3.12, 1.96, 31.48], [-3.14, 0.07, 45.3], [-1.68, 1.03, 43.07], [-1.68, 4.72, 41.91], [-3.14, 0.12, 40.77], [-1.68, 1.06, 38.51], [-3.14, 0.12, 36.22], [-1.68, 4.72, 35.15], [-1.69, 1.05, 33.87], [-3.14, 0.12, 32.59], [-1.65, 4.77, 31.52], [-7.54, 2.83, 45.3], [-6.08, 3.8, 43.07], [-6.08, 1.96, 41.91], [-7.54, 2.89, 40.77], [-6.08, 3.83, 38.51], [-7.54, 2.89, 36.22], [-6.08, 1.95, 35.14], [-6.08, 3.79, 33.83], [-7.54, 2.85, 32.52], [-6.08, 1.96, 31.42], [-6.07, 0.07, 45.3], [-4.61, 1.03, 43.07], [-4.61, 4.72, 41.91], [-6.08, 0.12, 40.77], [-4.61, 1.06, 38.51], [-6.08, 0.12, 36.22], [-4.61, 4.71, 35.14], [-4.62, 1.03, 33.83], [-6.08, 0.11, 32.5], [-4.57, 4.68, 31.5], [-10.47, 2.83, 45.3], [-9.01, 3.8, 43.07], [-9.01, 1.96, 41.91], [-10.47, 2.89, 40.77], [-9.01, 3.83, 38.51], [-10.48, 2.89, 36.22], [-9.0, 1.95, 35.14], [-9.0, 3.79, 33.85], [-10.49, 2.88, 32.56], [-9.03, 1.97, 31.44], [-9.0, 0.07, 45.3], [-7.54, 1.03, 43.07], [-7.54, 4.72, 41.91], [-9.01, 0.12, 40.77], [-7.54, 1.06, 38.51], [-9.01, 0.12, 36.22], [-7.54, 4.71, 35.13], [-7.54, 1.03, 33.83], [-9.01, 0.12, 32.55], [-7.56, 4.67, 31.45], [-0.21, 0.07, 45.3], [-10.47, 1.03, 43.07], [-10.48, 4.72, 41.91], [-0.21, 0.12, 40.77], [-10.48, 1.06, 38.51], [-0.21, 0.12, 36.22], [-10.47, 4.71, 35.15], [-10.46, 1.05, 33.86], [-0.21, 0.16, 32.64], [-10.5, 4.74, 31.56]], "largest_force_eV_per_A": 0.049}, "notes_on_the_results": {"warnings": ["Alone, the slab of SiGe has states deep in its gap, as a face that isn't fully reconstructed does. Its bare levels, the dipole and the work may therefore be far from a real surface's, and so may the line-up where the crystals hardly bond."]}, "run_times": ["structure search with the learned potential PET-MAD and D3 (158 atoms): 379 s on 16 vCPUs (AMD EPYC).", "r²SCAN+rVV10 potentials and edges of a bulk crystal in our DFT code (2 atoms): 3 s on 16 vCPUs (AMD EPYC).", "HSE06 band edges of a bulk crystal in our DFT code (2 atoms): 4 s on 16 vCPUs (AMD EPYC).", "r²SCAN+rVV10 relaxation of a slab in our DFT code, 3 runs (78 to 158 atoms): 110 to 1,057 s each on 16 vCPUs (Intel Xeon).", "r²SCAN+rVV10 single point of a slab in our DFT code (158 atoms): 293 s on 60 vCPUs (Intel Xeon).", "r²SCAN+rVV10 single point of a slab in our DFT code, 2 runs (78 to 80 atoms): 100 to 169 s each on 16 vCPUs (Intel Xeon)."]}